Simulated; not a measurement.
{"property": "how strain changes a point defect's energies", "host": "rock-salt MgO", "formula": "MgO", "defect": "F on a site of O paired with Sc on a site of Mg", "symbol": "F_O–Sc_Mg", "method": "Plane-wave PAW DFT, in a supercell of 160 sites with one k-point away from Γ, Gaussian smearing of 0.01 eV and no symmetry, at 0 K and without vibrations, dispersion or spin–orbit coupling. Each charge starts from its own lowest site, structure and spin, which a search of many sites, rebonded shapes and random moves had found in r²SCAN and HSE06, without strain and with an older build. HSE06 relaxed the atoms to 0.005 eV/Å without strain, and to 0.01 at each strain of the series. DD-r²SCAN and r²SCAN each moved the atoms again, without strain. Each method has its own lattice and elastic constants, and its cutoff's middle is 510 eV in HSE06, 570 eV in DD-r²SCAN and 570 eV in r²SCAN. DD-r²SCAN is a dielectric-dependent global hybrid on r²SCAN, whose 33.3% of exact exchange is the inverse of r²SCAN's optical permittivity. G₀W₀ gives only the slope of the host's gap, on r²SCAN's orbitals and lattice and among 6×6×6 k-points. Each relaxed cell was searched for lower electronic states, with an open shell's net spin held. A strained one starts from the unstrained structure and magnetic order, so another form may come lower under strain. Dipoles come from the stress less the perfect supercell's, averaged over the defect's own symmetry. Charged formation energies have Kumagai and Oba's correction, with r²SCAN's static permittivity and its slope in the strain. Their dipoles take the band edge's own slope, in place of the program's estimated offset.", "known_error": "Against measurements, and as a share of their mean size, HSE06 missed the volumes of 12 dopants in Si, Ge, GaAs and diamond by 20% on average, the pressure shifts of 16 levels in Si, Ge, GaAs and InP by 19%, and the traceless dipoles of 6 defects in Si and diamond by 26%, with every clear sign right. Most of those levels' shifts are largely the band's own. No other host was checked, and so no oxide or nitride.", "definitions": "Strain and stress are positive in tension. The conventional cell's a lies along x and its b in the plane of x and y, and tensors are listed as xx, yy, zz, yz, xz and xy. The elastic dipole is minus the formation energy's slope in the strain, with the atoms' chemical potentials fixed. The relaxation volume is that energy's slope in the pressure, where 1 Å³ is 6.24 meV/GPa. It's the crystal's change of volume at a fixed number of sites. An atom's listed neighbours are only its nearest, and may leave out bonds that are over about a tenth longer. A charged defect's values depend on where its electrons go, and have the Fermi level tied to the valence band's top unless they name the conduction band. Where a strain splits either edge, dipoles and slopes take its mean, while the series takes the highest valence state and the lowest conduction one. Under biaxial strain the crystal is a film on the named plane with a free face, and under uniaxial stress a bar along the named direction with free sides, both by linear elasticity. Slopes are for the printed orientation under each equivalent plane or direction. The series takes at each sign the one that lowers the energy most, as if the defect could turn. Each charge is oriented and turned by itself, so the difference of two charges' printed slopes needn't be a level's.", "notes": ["At the charge +2: In the search this pair lay above its separated parts at every Fermi level, so it isn't bound, and would last only while they can't move.", "At the charge 0: Another spin lay close in the search, so the spin is uncertain.", "All the methods share a supercell and k-point that needn't have the host's symmetry. Where an unpaired electron has nearly equal orbitals to choose from, that can pick one or turn the dipole."], "host_crystal": {"space_group": "Fm-3m", "a_b_c_Å": {"HSE06": [4.202, 4.202, 4.202], "DD-r²SCAN": [4.166, 4.166, 4.166], "r²SCAN": [4.204, 4.204, 4.204]}, "volume_per_atom_Å3": {"HSE06": 9.27, "DD-r²SCAN": 9.04, "r²SCAN": 9.29}, "bulk_modulus_GPa": {"HSE06": 167, "DD-r²SCAN": 181, "r²SCAN": 167}, "elastic_constants_in_HSE06_GPa": {"C11": 306, "C12": 97, "C44": 155}, "band_gap_eV": {"HSE06": 6.55, "DD-r²SCAN": 8.94, "r²SCAN": 5.69}, "gap_under_pressure_meV_per_GPa": {"HSE06": 64.5, "DD-r²SCAN": 64.7, "r²SCAN": 61.2, "G₀W₀": 73.0}, "dipole_to_add_per_unit_charge_for_the_conduction_band_in_HSE06_eV": [10.8, 10.8, 10.8, 0.0, 0.0, 0.0]}, "states": [{"charge": 2, "net_spin_μB": 0, "structure_in_HSE06": {"point_group_within_0.1_Å": "4mm", "in_words": "One F has 5 Mg at 2.21 to 2.23 Å and 1 Sc at 2.23 Å, and lies on a site of O, which in the perfect crystal has 6 neighbours at a mean 2.10 Å. One Sc has 5 O at 1.99 to 2.08 Å and 1 F at 2.23 Å, and lies on a site of Mg, which in the perfect crystal has 6 neighbours at a mean 2.10 Å.", "nearest_atoms_Å": ["Sc 0.00 -1.12 0.00", "F 0.00 1.12 0.00", "O 0.00 -3.10 0.00", "O 0.00 -0.97 -2.07", "O -2.07 -0.97 0.00", "O 2.07 -0.97 0.00", "O 0.00 -0.97 2.07", "Mg 0.00 3.33 0.00", "Mg 2.23 1.14 0.00", "Mg -2.23 1.14 0.00", "Mg 0.00 1.14 2.23", "Mg 0.00 1.14 -2.23"]}, "Bader_charges_and_volumes_in_HSE06": "F -0.94 e and 12.0 Å³; Sc +2.09 e and 7.8 Å³; the perfect host's Mg +1.74 e and 4.5 Å³; the perfect host's O -1.74 e and 14.1 Å³", "elastic_dipole_eV": {"HSE06": [8.8, 8.7, 8.8, 0.0, 0.0, 0.0], "DD-r²SCAN": [9.3, 9.1, 9.3, 0.0, 0.0, 0.0], "r²SCAN": [9.0, 8.9, 9.0, 0.0, 0.0, 0.0]}, "relaxation_volume_Å3": {"HSE06": 8.4, "DD-r²SCAN": 8.2, "r²SCAN": 8.6}, "relaxation_volume_with_the_Fermi_level_at_the_conduction_band_Å3": {"HSE06": 29.1, "DD-r²SCAN": 28.9, "r²SCAN": 28.2}, "slopes_of_the_formation_energy": {"meV_per_%_of_biaxial_strain": {"(0 0 1), (0 1 0), (1 0 0)": {"HSE06": -119, "DD-r²SCAN": -129, "r²SCAN": -124}}, "meV_per_%_of_strain_under_uniaxial_stress": {"[1 1 0], [1 -1 0], [1 0 -1], [0 1 1], [1 0 1], [0 1 -1]": {"HSE06": -57, "DD-r²SCAN": -61, "r²SCAN": -59}}}}, {"charge": 1, "net_spin_μB": 1, "structure_in_HSE06": {"point_group_within_0.04_Å": "mm2", "in_words": "One Sc has 5 O at 2.12 to 2.20 Å, 1 F at 2.26 Å and 8 Mg at 2.97 to 3.01 Å, and lies on a site of Mg, which in the perfect crystal has 6 neighbours at a mean 2.10 Å. One F has 5 Mg at 2.08 to 2.23 Å and 1 Sc at 2.26 Å, and lies on a site of O, which in the perfect crystal has 6 neighbours at a mean 2.10 Å. The largest moments, in μB, are 0.72 on Sc.", "nearest_atoms_Å": ["Sc 0.00 0.00 1.13", "F 0.00 0.00 -1.13", "Mg 0.00 0.00 -3.21", "O 2.12 0.00 1.07", "O -2.12 0.00 1.07", "O 0.00 0.00 3.29", "O 0.00 -2.20 1.09", "O 0.00 2.20 1.09", "Mg 0.00 -2.23 -0.99", "Mg 2.23 0.00 -1.02", "Mg -2.23 0.00 -1.02", "Mg 0.00 2.23 -0.99", "Mg 0.00 2.12 3.22", "Mg 0.00 -2.12 3.22", "Mg -2.12 0.00 3.24", "Mg 2.12 0.00 3.24", "Mg -2.12 2.14 1.11", "Mg 2.12 2.14 1.11", "Mg -2.12 -2.14 1.11", "Mg 2.12 -2.14 1.11"]}, "Bader_charges_and_volumes_in_HSE06": "Sc +1.56 e and 9.7 Å³; F -0.96 e and 11.9 Å³", "elastic_dipole_eV": {"HSE06": [7.4, 10.2, 7.9, 0.0, 0.0, 0.0], "DD-r²SCAN": [8.1, 10.9, 8.4, 0.0, 0.0, 0.0], "r²SCAN": [7.3, 10.3, 8.0, 0.0, 0.0, 0.0]}, "relaxation_volume_Å3": {"HSE06": 8.2, "DD-r²SCAN": 8.1, "r²SCAN": 8.2}, "relaxation_volume_with_the_Fermi_level_at_the_conduction_band_Å3": {"HSE06": 18.5, "DD-r²SCAN": 18.5, "r²SCAN": 18.0}, "slopes_of_the_formation_energy": {"meV_per_%_of_biaxial_strain": {"(0 0 1)": {"HSE06": -125, "DD-r²SCAN": -139, "r²SCAN": -127}, "(0 1 0)": {"HSE06": -88, "DD-r²SCAN": -99, "r²SCAN": -90}, "(1 0 0)": {"HSE06": -134, "DD-r²SCAN": -145, "r²SCAN": -137}}, "meV_per_%_of_strain_under_uniaxial_stress": {"[1 1 0], [1 -1 0]": {"HSE06": -60, "DD-r²SCAN": -65, "r²SCAN": -60}, "[1 0 -1], [1 0 1]": {"HSE06": -42, "DD-r²SCAN": -47, "r²SCAN": -43}, "[0 1 1], [0 1 -1]": {"HSE06": -64, "DD-r²SCAN": -68, "r²SCAN": -65}}}}, {"charge": 0, "net_spin_μB": 2, "structure_in_HSE06": {"point_group_within_0.04_Å": "m", "in_words": "One F has 3 Mg at 1.94 to 1.97 Å and 1 Sc at 2.34 Å, and lies 0.58 Å from a site of O, which in the perfect crystal has 6 neighbours at a mean 2.10 Å. One Sc has 5 O at 2.19 to 2.27 Å, 1 F at 2.34 Å and 12 Mg at 2.91 to 3.07 Å, and lies on a site of Mg, which in the perfect crystal has 6 neighbours at a mean 2.10 Å. The largest moments, in μB, are 0.94 on Sc, 0.17 on Mg, 0.17 on Mg and 0.12 on F.", "nearest_atoms_Å": ["F 0.20 1.14 -0.20", "Sc -0.20 -1.14 0.20", "Mg -0.15 0.88 -2.09", "Mg 2.09 0.88 0.16", "Mg -0.15 3.05 0.14", "O -2.39 -1.32 0.17", "O -0.18 -1.32 2.38", "O -0.14 -1.22 -2.00", "O 2.00 -1.22 0.14", "O -0.17 -3.40 0.17", "Mg -2.36 0.82 0.19", "Mg -0.20 0.82 2.36", "Mg -2.30 -1.25 2.30", "Mg -2.28 -1.24 -1.94", "Mg 1.94 -1.25 2.28", "Mg -2.28 -3.37 0.17", "Mg -0.17 -3.37 2.28", "Mg 1.93 -3.34 0.17", "Mg -0.16 -3.34 -1.93", "Mg 1.97 -1.24 -1.97"]}, "Bader_charges_and_volumes_in_HSE06": "F -1.03 e and 11.2 Å³; Sc +1.14 e and 12.5 Å³", "elastic_dipole_eV": {"HSE06": [15.1, 11.2, 15.1, -2.8, -3.0, 2.8], "DD-r²SCAN": [16.1, 11.3, 16.1, -3.1, -3.5, 3.1], "r²SCAN": [14.8, 11.1, 14.8, -3.1, -2.7, 3.1]}, "relaxation_volume_Å3": {"HSE06": 13.3, "DD-r²SCAN": 12.9, "r²SCAN": 13.0}, "slopes_of_the_formation_energy": {"meV_per_%_of_biaxial_strain": {"(0 0 1), (1 0 0)": {"HSE06": -167, "DD-r²SCAN": -177, "r²SCAN": -168}, "(0 1 0)": {"HSE06": -231, "DD-r²SCAN": -255, "r²SCAN": -228}}, "meV_per_%_of_strain_under_uniaxial_stress": {"[1 1 0], [0 1 -1]": {"HSE06": -109, "DD-r²SCAN": -116, "r²SCAN": -113}, "[1 -1 0], [0 1 1]": {"HSE06": -50, "DD-r²SCAN": -50, "r²SCAN": -47}, "[1 0 -1]": {"HSE06": -141, "DD-r²SCAN": -157, "r²SCAN": -136}, "[1 0 1]": {"HSE06": -79, "DD-r²SCAN": -83, "r²SCAN": -80}}}}], "levels": [{"transition": "(+2/+1)", "above_the_valence_band_eV": {"HSE06": 5.53, "DD-r²SCAN": 6.59, "r²SCAN": 4.81}, "growth_of_its_distance_from_the_valence_band_meV_per_GPa": {"HSE06": -2, "DD-r²SCAN": -1, "r²SCAN": -3}, "growth_of_its_distance_from_the_conduction_band_meV_per_GPa": {"HSE06": 66, "DD-r²SCAN": 65, "r²SCAN": 64}}, {"transition": "(+1/0)", "above_the_valence_band_eV": {"HSE06": 6.39, "DD-r²SCAN": 7.74, "r²SCAN": 5.52}, "growth_of_its_distance_from_the_valence_band_meV_per_GPa": {"HSE06": 32, "DD-r²SCAN": 30, "r²SCAN": 30}, "growth_of_its_distance_from_the_conduction_band_meV_per_GPa": {"HSE06": 32, "DD-r²SCAN": 35, "r²SCAN": 31}}], "agreement_of_the_methods": "Each of the defect's volumes and slopes has 3 methods. Of the 22 that aren't close to zero, they agree on every sign, and their range is a median 6% of the largest size. They agree on the order of the charges' volumes.", "series_in_HSE06": {"hydrostatic_pressure": {"volume_change_%": [-1.5, 0.0, 1.5], "pressure_GPa": [2.59, 0.0, -2.42], "band_gap_eV": [6.718, 6.554, 6.395], "charge_+2": {"change_in_formation_energy_meV": [132, 0, -128], "the_same_at_the_conduction_band_meV": [459, 0, -447], "mean_distance_from_F_to_its_5_nearest_Mg_Å": [2.213, 2.227, 2.24], "mean_distance_from_Sc_to_its_5_nearest_O_Å": [2.05, 2.057, 2.064]}, "charge_+1": {"change_in_formation_energy_meV": [129, 0, -125], "the_same_at_the_conduction_band_meV": [293, 0, -285], "mean_distance_from_Sc_to_its_5_nearest_O_Å": [2.151, 2.161, 2.171], "mean_distance_from_F_to_its_5_nearest_Mg_Å": [2.188, 2.201, 2.214]}, "charge_0": {"change_in_formation_energy_meV": [209, 0, -206], "mean_distance_from_F_to_its_3_nearest_Mg_Å": [1.944, 1.952, 1.959], "mean_distance_from_Sc_to_its_5_nearest_O_Å": [2.202, 2.212, 2.221]}, "(+2/+1)_above_the_valence_band_eV": [5.528, 5.531, 5.533], "(+1/0)_above_the_valence_band_eV": [6.469, 6.389, 6.309]}, "biaxial_strain_on_(0 0 1)_unless_another_is_named": {"strain_%": [-2.0, -1.0, 0.0, 1.0, 2.0], "stress_GPa": [-7.76, -3.63, 0.0, 3.2, 6.02], "volume_change_per_unit_strain": 1.36, "band_gap_eV": [6.792, 6.671, 6.554, 6.392, 6.232], "rise_of_the_valence_top_beyond_its_mean_slope_meV": [51, 29, 0, 15, 28], "charge_+2": {"plane": ["(0 0 1)", "(0 0 1)", null, "(0 1 0)", "(0 1 0)"], "change_in_formation_energy_meV": [346, 176, 0, -86, -176], "the_same_at_the_conduction_band_meV": [821, 409, 0, -411, -821], "mean_distance_from_F_to_its_5_nearest_Mg_Å": [2.208, 2.217, 2.227, 2.245, 2.262], "mean_distance_from_Sc_to_its_5_nearest_O_Å": [2.047, 2.052, 2.057, 2.067, 2.075]}, "charge_+1": {"plane": ["(0 1 0)", "(0 1 0)", null, "(1 0 0)", "(1 0 0)"], "change_in_formation_energy_meV": [248, 122, 0, -114, -221], "the_same_at_the_conduction_band_meV": [486, 238, 0, -276, -543], "mean_distance_from_Sc_to_its_5_nearest_O_Å": [2.149, 2.155, 2.161, 2.169, 2.177], "mean_distance_from_F_to_its_5_nearest_Mg_Å": [2.183, 2.192, 2.201, 2.21, 2.219]}, "charge_0": {"plane": ["(0 0 1)", "(0 0 1)", null, "(0 1 0)", "(0 1 0)"], "change_in_formation_energy_meV": [333, 168, 0, -231, -461], "mean_distance_from_F_to_its_3_nearest_Mg_Å": [1.941, 1.944, 1.952, 1.954, 1.958], "mean_distance_from_Sc_to_its_5_nearest_O_Å": [2.199, 2.205, 2.212, 2.225, 2.239]}, "(+2/+1)_above_the_valence_band_eV": [5.433, 5.476, 5.531, 5.503, 5.486], "(+1/0)_above_the_valence_band_eV": [6.474, 6.436, 6.389, 6.272, 6.149]}, "uniaxial_stress_along_[1 1 0]_unless_another_is_named": {"strain_%": [-1.0, 0.0, 1.0], "stress_GPa": [-3.36, 0.0, 3.15], "volume_change_per_unit_strain": 0.65, "band_gap_eV": [6.59, 6.554, 6.438], "rise_of_the_valence_top_beyond_its_mean_slope_meV": [33, 0, 45], "charge_+2": {"change_in_formation_energy_meV": [121, 0, 34], "the_same_at_the_conduction_band_meV": [192, 0, -198], "mean_distance_from_F_to_its_5_nearest_Mg_Å": [2.222, 2.227, 2.232], "mean_distance_from_Sc_to_its_5_nearest_O_Å": [2.055, 2.057, 2.059]}, "charge_+1": {"direction": ["[1 0 -1]", null, "[0 1 1]"], "change_in_formation_energy_meV": [75, 0, -26], "the_same_at_the_conduction_band_meV": [110, 0, -143], "mean_distance_from_Sc_to_its_5_nearest_O_Å": [2.158, 2.161, 2.164], "mean_distance_from_F_to_its_5_nearest_Mg_Å": [2.197, 2.201, 2.206]}, "charge_0": {"direction": ["[1 -1 0]", null, "[1 0 -1]"], "change_in_formation_energy_meV": [49, 0, -143], "mean_distance_from_F_to_its_3_nearest_Mg_Å": [1.946, 1.952, 1.95], "mean_distance_from_Sc_to_its_5_nearest_O_Å": [2.209, 2.212, 2.218]}, "(+2/+1)_above_the_valence_band_eV": [5.485, 5.531, 5.47], "(+1/0)_above_the_valence_band_eV": [6.364, 6.389, 6.273]}}, "run_times": ["HSE06 relaxation and search for lower states of the perfect supercell, in the DFT code (160 atoms): 27 s on one H100.", "HSE06 relaxation and search for lower states, in the DFT code, 3 runs (160 atoms): 26 to 41 s each on one H100.", "HSE06 relaxations and searches for lower states under strain of the perfect supercell, in the DFT code, 2 runs (160 atoms): 40 to 42 s each on one H100.", "HSE06 relaxations and searches for lower states under strain of the perfect supercell, in the DFT code, 6 runs (160 atoms): 38 to 85 s each on one H200.", "HSE06 relaxations and searches for lower states under strain, in the DFT code, 3 runs (160 atoms): 200 to 287 s each on one H100.", "DD-r²SCAN relaxation and search for lower states of the perfect supercell, in the DFT code (160 atoms): 33 s on one H200.", "DD-r²SCAN relaxation and search for lower states, in the DFT code, 3 runs (160 atoms): 38 to 104 s each on one H100.", "r²SCAN relaxation and search for lower states of the perfect supercell, in the DFT code (160 atoms): 104 s on 8 vCPUs (AMD EPYC).", "r²SCAN relaxation and search for lower states, in the DFT code, 3 runs (160 atoms): 195 to 413 s each on 8 vCPUs (AMD EPYC 9755)."]}